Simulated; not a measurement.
{"material": "F-43m BAs(110) on P4₂/mnm ZnSb₂O₆(101)", "family": "junctions of semiconductors and insulators", "design": {"substrate": "ZnSb2O6", "film": "BAs", "fit": 1}, "method": "One abrupt interface between two stoichiometric slabs in vacuum, at 0 K, with the film strained to the substrate. Indices are on the axes of each space group's standard setting. Each crystal was relaxed beforehand in r²SCAN+rVV10 in VASP. The learned potential PET-MAD ranked its faces and endings, and with D3 chose the arrangement, and but for magnetic metals and some other magnets set the film's thinning and inner displacements and each slab's far face, which DFT holds as they are. r²SCAN+rVV10 in our DFT code (PAW, 480 eV, dipole correction) relaxed up to 6 Å on each side of the interface, and the same atoms of each slab alone, for up to three pairs of endings. The values are those of the pair with the highest work of separation less the cost of its two cuts, which is the potential's less what the bare slabs gain in DFT. Band edges are those of the unstrained bulk crystals in HSE06, plus any spin–orbit shift from r²SCAN in VASP, lined up by the atoms' potentials in each slab's middle, and followed to the interface along any field there.", "check_against_measurements": {"summary": "The valence offsets were compared with published measurements on 103 pairs, whatever face was measured, and the conduction offsets on 40, many of them derived from measured gaps. They were 0.91 and 0.93 eV off (root mean square). Half of the valence offsets were within 0.38 eV, but 19 missed by over 1 eV, and the worst by 3.9 eV. Sorted afterwards, those with a face that is said to be made neutral by a partly filled plane, or with a warning of a field, did no better than predicting no change, and those with a gap of over 6 eV were about 1.2 eV off. The work and the dipole are unchecked. About a fifth of the library was added after this comparison: most of its magnets, ordered alloys and semimetals, every crystal of over 24 atoms, and those with Pr, Nd or a noble gas.", "properties": {"valence offset": {"bar": "missed, with a mean error in a change of 0.92 eV, against a bar of 0.35 and 1.76 for predicting no change", "least_change_taken_as_resolved": "0.95 eV"}, "conduction offset": {"bar": "missed, with a mean error in a change of 0.70 eV, against a bar of 0.35 and 1.42 for predicting no change", "least_change_taken_as_resolved": "0.95 eV"}}}, "known_limit": "Our DFT code often warns that a k-mesh, which is shifted off Γ, lacks the crystal's symmetry. For 107 bulk crystals with that warning, the HSE06 gaps were within 0.1 eV of VASP's. Its effect on the slabs is untested.", "warnings": ["Nothing tests how far the two crystals would react in time, or whether this interface could be grown. Other faces, endings or oxygen contents can give very different values."], "caution": "Some of these results are doubtful; see the notes after them.", "substrate": {"formula": "ZnSb2O6", "space_group": "P4_2/mnm", "lattice_lengths_A": [4.668, 4.668, 9.299], "face": "(101)", "cells_in_the_ending": 1, "outer_planes_before_relaxing": "ZnO₂, Sb₂O₄ at 1.5 Å, Sb₂O₄ at 2.9 Å (the cut goes through a plane of Zn₂O₄, and leaves it partly filled, with ZnO₂)", "on_the_relaxed_bare_face": "each element's outermost atom lies at a depth of 0.0 Å for O, 0.4 Å for Zn and 1.6 Å for Sb", "hse06_gap_eV": 2.81, "r2scan_rvv10_gap_without_spin_orbit_coupling_eV": 1.65, "spin_orbit_coupling_included": true, "bare_ionisation_energy_eV": 9.01, "bare_electron_affinity_eV": 6.2}, "film": {"formula": "BAs", "space_group": "F-43m", "lattice_lengths_A": [4.78, 4.78, 4.78], "face": "(110)", "cells_in_the_ending": 1, "outer_planes_before_relaxing": "BAs, BAs at 1.7 Å", "on_the_relaxed_bare_face": "each element's outermost atom lies at a depth of 0.0 Å for As and 0.5 Å for B", "note": "The lattice lengths are the unstrained crystal's, and the bare levels the strained film's.", "hse06_gap_eV": 1.75, "r2scan_rvv10_gap_without_spin_orbit_coupling_eV": 1.34, "spin_orbit_coupling_included": true, "bare_ionisation_energy_eV": 5.45, "bare_electron_affinity_eV": 3.7}, "fit": "3 cells of BAs(110) on 1 of ZnSb₂O₆(101), with [001] along [010], in 48.6 Å² and 174 atoms; the film is strained by +2.6% and −2.4% in the plane and +0.5% along its normal", "values": {"valence_offset_eV": 2.71, "conduction_offset_eV": 1.65, "work_of_separation_J_per_m2": 1.99, "shortest_distance_across_A": 1.39, "interface_dipole_eV": -0.84, "alignment": "staggered (type II), with the lower conduction edge in ZnSb₂O₆ and the higher valence edge in BAs"}, "standard_errors": {"valence_offset_eV": 0.2, "conduction_offset_eV": 0.2, "interface_dipole_eV": 0.2}, "definitions": {"valence_offset_eV": "The film's valence edge less the substrate's.", "conduction_offset_eV": "The film's conduction edge less the substrate's.", "work_of_separation_J_per_m2": "The energy to part the interface into two relaxed slabs, with the film still strained.", "shortest_distance_across_A": "The shortest distance between an atom of the substrate and one of the film.", "interface_dipole_eV": "How far joining raises the film's levels against the substrate's, from where a common vacuum level puts them.", "standard_errors": "Rough allowances for tied endings, a field in a slab, charge in r²SCAN's bands or a semimetal's gap on the k-mesh. They aren't statistical, and leave out the method's own error."}, "search": ["the learned potential PET-MAD, with D3's dispersion, relaxed 32 placings, and has a work of separation of 1.97 J/m² for this one", "ZnSb₂O₆ ends, before relaxing and in one cell of its face, in ZnO₂, Sb₂O₄ at 1.5 Å, Sb₂O₄ at 2.9 Å (the cut goes through a plane of Zn₂O₄, and leaves it partly filled, with ZnO₂)", "BAs ends, before relaxing and in one cell of its face, in BAs, BAs at 1.7 Å"], "other_endings": [], "bonding": "shortest distance across 1.39 Å (B–O, the film's atom first); contacts within 1.17 times their covalent radii and 0.7 Å of both atoms' shortest: B–O 4.1 per nm² at 1.39–1.41 Å, As–Zn 2.1 per nm² at 2.32 Å, As–Sb 2.1 per nm² at 2.91 Å", "structure": {"cell_A": [[4.668, 0.0, 0.0], [0.0, 10.405, 0.0], [0.0, 0.0, 60.48]], "symbols": "O Zn O O O Sb Sb O O O O Sb Sb O O O O Zn Zn O O O O Sb Sb O O O O Sb Sb O O O O Zn Zn O O O O Sb Sb O O O O Sb Sb O O O O Zn Zn O O O O Sb Sb O O O O Sb Sb O O O O Zn Zn O O O O Sb Sb O O O O Sb Sb O O O Zn O B As B As B As B As B As B As B As B As B As B As B As B As B As B As B As B As B As B As B As B As B As B As B As B As B As B As B As B As B As B As B As B As B As B As B As B As B As B As B As B As B As B As", "substrate_atoms": 90, "positions_from_the_learned_potential_A": [[4.12, 0.26, 7.93], [0.16, 2.08, 8.34], [1.11, 3.72, 8.09], [3.28, 2.7, 9.5], [3.81, 7.93, 9.28], [4.59, 9.72, 9.51], [2.13, 4.41, 9.54], [1.39, 6.19, 9.55], [1.14, 0.91, 9.68], [3.37, 10.38, 10.87], [3.72, 5.13, 10.53], [4.66, 6.89, 10.76], [2.38, 1.68, 10.97], [1.4, 3.42, 11.07], [0.96, 8.68, 10.87], [3.75, 2.32, 12.22], [3.28, 7.45, 12.13], [4.65, 4.18, 12.3], [2.32, 9.29, 12.27], [0.92, 5.99, 12.32], [1.42, 0.76, 12.42], [3.21, 4.78, 13.55], [3.77, 9.97, 13.58], [0.0, 1.36, 13.66], [2.33, 6.56, 13.66], [1.4, 8.3, 13.83], [0.93, 3.1, 13.83], [3.26, 2.04, 14.89], [3.74, 7.24, 14.89], [0.0, 8.98, 15.06], [2.33, 3.78, 15.06], [1.45, 5.57, 15.15], [0.88, 0.36, 15.15], [3.74, 4.36, 16.34], [3.26, 9.56, 16.34], [0.0, 6.22, 16.44], [2.33, 1.01, 16.44], [0.93, 8.07, 16.55], [1.4, 2.87, 16.55], [3.22, 6.87, 17.74], [3.78, 1.66, 17.74], [0.0, 3.45, 17.83], [2.33, 8.66, 17.83], [1.4, 10.4, 18.0], [0.93, 5.2, 18.0], [3.26, 4.13, 19.06], [3.74, 9.33, 19.06], [0.0, 0.67, 19.23], [2.33, 5.87, 19.23], [1.45, 7.66, 19.32], [0.88, 2.46, 19.32], [3.74, 6.46, 20.51], [3.26, 1.25, 20.51], [0.0, 8.31, 20.62], [2.33, 3.11, 20.62], [0.93, 10.17, 20.73], [1.4, 4.96, 20.73], [3.22, 8.96, 21.91], [3.78, 3.76, 21.91], [0.0, 5.55, 22.0], [2.33, 0.35, 22.0], [1.4, 2.09, 22.17], [0.93, 7.29, 22.17], [3.26, 6.22, 23.23], [3.74, 1.02, 23.23], [0.01, 2.75, 23.39], [2.32, 7.97, 23.37], [1.45, 9.76, 23.51], [0.88, 4.55, 23.51], [3.72, 8.6, 24.66], [3.33, 3.33, 24.75], [0.01, 0.03, 24.8], [2.37, 5.17, 24.69], [0.97, 1.83, 24.9], [1.39, 7.07, 24.88], [3.29, 0.62, 26.24], [3.66, 5.91, 26.13], [4.65, 7.71, 26.12], [2.36, 2.37, 26.22], [1.44, 4.14, 26.25], [0.94, 9.42, 26.41], [3.28, 8.35, 27.43], [3.62, 3.23, 27.53], [0.06, 4.78, 27.37], [2.27, 10.08, 27.75], [1.43, 1.5, 27.76], [0.87, 6.61, 27.5], [0.96, 4.7, 29.11], [2.31, 7.06, 28.63], [1.2, 8.71, 29.11], [2.26, 3.29, 52.03], [1.28, 1.55, 52.55], [0.19, 1.55, 50.71], [3.72, 3.29, 50.69], [2.52, 3.29, 48.98], [1.36, 1.56, 48.99], [0.2, 1.55, 47.29], [3.71, 3.29, 47.29], [2.53, 3.29, 45.59], [1.37, 1.56, 45.59], [0.2, 1.55, 43.89], [3.71, 3.29, 43.89], [2.53, 3.29, 42.2], [1.37, 1.56, 42.19], [0.2, 1.55, 40.5], [3.71, 3.29, 40.5], [2.53, 3.29, 38.8], [1.37, 1.56, 38.8], [0.2, 1.55, 37.1], [3.71, 3.29, 37.1], [2.53, 3.29, 35.4], [1.37, 1.56, 35.4], [0.18, 1.55, 33.72], [3.7, 3.28, 33.73], [2.49, 3.28, 32.07], [1.36, 1.54, 32.02], [4.58, 1.6, 30.62], [3.62, 3.28, 30.41], [2.26, 6.76, 52.03], [1.28, 5.02, 52.55], [0.19, 5.02, 50.71], [3.72, 6.76, 50.69], [2.52, 6.76, 48.98], [1.36, 5.02, 48.99], [0.2, 5.02, 47.29], [3.71, 6.76, 47.29], [2.53, 6.76, 45.59], [1.37, 5.02, 45.59], [0.2, 5.02, 43.89], [3.71, 6.76, 43.89], [2.53, 6.76, 42.2], [1.37, 5.02, 42.19], [0.2, 5.02, 40.5], [3.71, 6.76, 40.5], [2.53, 6.76, 38.8], [1.37, 5.02, 38.8], [0.2, 5.02, 37.1], [3.71, 6.76, 37.1], [2.53, 6.76, 35.4], [1.37, 5.02, 35.4], [0.19, 5.03, 33.7], [3.71, 6.76, 33.71], [2.57, 6.76, 31.98], [1.39, 5.02, 32.01], [0.21, 4.91, 30.29], [3.8, 6.74, 30.33], [2.26, 10.23, 52.03], [1.28, 8.49, 52.55], [0.19, 8.49, 50.71], [3.72, 10.23, 50.69], [2.52, 10.22, 48.98], [1.36, 8.49, 48.99], [0.2, 8.49, 47.29], [3.71, 10.23, 47.29], [2.53, 10.23, 45.59], [1.37, 8.49, 45.59], [0.2, 8.49, 43.89], [3.71, 10.23, 43.89], [2.53, 10.23, 42.2], [1.37, 8.49, 42.19], [0.2, 8.49, 40.5], [3.71, 10.23, 40.5], [2.53, 10.23, 38.8], [1.37, 8.49, 38.8], [0.2, 8.49, 37.1], [3.71, 10.23, 37.1], [2.53, 10.23, 35.4], [1.37, 8.49, 35.4], [0.21, 8.49, 33.69], [3.7, 10.22, 33.69], [2.52, 10.22, 31.98], [1.38, 8.5, 32.0], [0.32, 8.59, 30.19], [3.68, 10.25, 30.22]], "relaxed_positions_A": [[4.12, 0.26, 7.93], [0.16, 2.08, 8.34], [1.11, 3.72, 8.09], [3.28, 2.7, 9.5], [3.81, 7.93, 9.28], [4.59, 9.72, 9.51], [2.13, 4.41, 9.54], [1.39, 6.19, 9.55], [1.14, 0.91, 9.68], [3.37, 10.38, 10.87], [3.72, 5.13, 10.53], [4.66, 6.89, 10.76], [2.38, 1.68, 10.97], [1.4, 3.42, 11.07], [0.96, 8.68, 10.87], [3.75, 2.32, 12.22], [3.28, 7.45, 12.13], [4.65, 4.18, 12.3], [2.32, 9.29, 12.27], [0.92, 5.99, 12.32], [1.42, 0.76, 12.42], [3.21, 4.78, 13.55], [3.77, 9.97, 13.58], [0.0, 1.36, 13.66], [2.33, 6.56, 13.66], [1.4, 8.3, 13.83], [0.93, 3.1, 13.83], [3.26, 2.04, 14.89], [3.74, 7.24, 14.89], [0.0, 8.98, 15.06], [2.33, 3.78, 15.06], [1.45, 5.57, 15.15], [0.88, 0.36, 15.15], [3.74, 4.36, 16.34], [3.26, 9.56, 16.34], [0.0, 6.22, 16.44], [2.33, 1.01, 16.44], [0.93, 8.07, 16.55], [1.4, 2.87, 16.55], [3.22, 6.87, 17.74], [3.78, 1.66, 17.74], [0.0, 3.45, 17.83], [2.33, 8.66, 17.83], [1.4, 10.4, 18.0], [0.93, 5.2, 18.0], [3.26, 4.13, 19.06], [3.74, 9.33, 19.06], [0.0, 0.67, 19.23], [2.33, 5.87, 19.23], [1.45, 7.66, 19.32], [0.88, 2.46, 19.32], [3.74, 6.46, 20.51], [3.26, 1.25, 20.51], [0.0, 8.31, 20.62], [2.33, 3.11, 20.62], [0.93, 10.17, 20.73], [1.4, 4.96, 20.73], [3.22, 8.96, 21.91], [3.78, 3.76, 21.91], [0.0, 5.55, 22.0], [2.33, 0.35, 22.0], [1.4, 2.09, 22.17], [0.93, 7.29, 22.17], [3.26, 6.22, 23.23], [3.74, 1.02, 23.23], [0.0, 2.75, 23.4], [2.33, 7.97, 23.39], [1.44, 9.76, 23.49], [0.88, 4.55, 23.5], [3.73, 8.59, 24.66], [3.3, 3.32, 24.71], [0.01, 0.03, 24.83], [2.36, 5.17, 24.73], [0.96, 1.84, 24.89], [1.39, 7.07, 24.86], [3.27, 0.61, 26.21], [3.68, 5.91, 26.1], [4.66, 7.7, 26.13], [2.35, 2.38, 26.22], [1.42, 4.14, 26.28], [0.95, 9.4, 26.42], [3.31, 8.35, 27.44], [3.66, 3.17, 27.46], [0.03, 4.79, 27.42], [2.29, 10.08, 27.74], [1.41, 1.47, 27.73], [0.92, 6.61, 27.48], [0.99, 4.71, 29.15], [2.36, 7.02, 28.62], [1.28, 8.66, 29.17], [2.27, 3.28, 52.08], [1.3, 1.54, 52.6], [0.21, 1.54, 50.75], [3.74, 3.28, 50.74], [2.54, 3.27, 49.03], [1.38, 1.54, 49.04], [0.21, 1.54, 47.34], [3.72, 3.28, 47.34], [2.55, 3.28, 45.64], [1.39, 1.54, 45.64], [0.21, 1.54, 43.94], [3.72, 3.28, 43.94], [2.55, 3.28, 42.24], [1.39, 1.54, 42.24], [0.21, 1.54, 40.55], [3.72, 3.28, 40.54], [2.55, 3.28, 38.85], [1.39, 1.54, 38.85], [0.21, 1.54, 37.15], [3.72, 3.28, 37.15], [2.55, 3.28, 35.45], [1.39, 1.54, 35.45], [0.2, 1.53, 33.78], [3.73, 3.27, 33.77], [2.53, 3.25, 32.11], [1.38, 1.54, 32.08], [4.59, 1.61, 30.67], [3.56, 3.27, 30.33], [2.27, 6.75, 52.08], [1.3, 5.01, 52.6], [0.21, 5.01, 50.75], [3.74, 6.74, 50.74], [2.54, 6.74, 49.03], [1.38, 5.01, 49.04], [0.21, 5.01, 47.34], [3.72, 6.74, 47.34], [2.55, 6.74, 45.64], [1.39, 5.01, 45.64], [0.21, 5.01, 43.94], [3.72, 6.74, 43.94], [2.55, 6.74, 42.24], [1.39, 5.01, 42.24], [0.21, 5.01, 40.55], [3.72, 6.74, 40.54], [2.55, 6.74, 38.85], [1.39, 5.01, 38.85], [0.21, 5.01, 37.15], [3.72, 6.74, 37.15], [2.55, 6.74, 35.45], [1.39, 5.01, 35.45], [0.22, 5.01, 33.74], [3.73, 6.75, 33.75], [2.59, 6.75, 32.03], [1.41, 4.99, 32.05], [0.24, 4.87, 30.34], [3.85, 6.71, 30.38], [2.27, 10.21, 52.08], [1.3, 8.48, 52.6], [0.21, 8.48, 50.75], [3.74, 10.21, 50.74], [2.54, 10.21, 49.03], [1.38, 8.48, 49.04], [0.21, 8.48, 47.34], [3.72, 10.21, 47.34], [2.55, 10.21, 45.64], [1.39, 8.48, 45.64], [0.21, 8.48, 43.94], [3.72, 10.21, 43.94], [2.55, 10.21, 42.24], [1.39, 8.48, 42.24], [0.21, 8.48, 40.55], [3.72, 10.21, 40.54], [2.55, 10.21, 38.85], [1.39, 8.48, 38.85], [0.21, 8.48, 37.15], [3.72, 10.21, 37.15], [2.55, 10.21, 35.45], [1.39, 8.48, 35.45], [0.22, 8.48, 33.74], [3.73, 10.21, 33.74], [2.55, 10.21, 32.01], [1.41, 8.49, 32.06], [0.36, 8.55, 30.2], [3.74, 10.23, 30.26]], "largest_force_eV_per_A": 0.072}, "notes_on_the_results": {"warnings": ["ZnSb₂O₆'s bare levels, and so the dipole, are those of its partly filled plane, and may be far from a real surface's. So may the line-up, where the crystals hardly bond.", "In r²SCAN's narrower gaps the two crystals' bands overlap, so charge that passes between them may make the offsets too small.", "The joined cell has rearranged, moving an atom of O in ZnSb₂O₆ by 2.4 Å, and another search could end elsewhere.", "The crystals have begun to react or mix, and the values include that. These atoms have lost at least half of their shortest bonds to their own crystal, and are bonded to the other: 1 O of ZnSb₂O₆ (from Zn to B)."]}, "run_times": ["structure search with the learned potential PET-MAD and D3 (174 atoms): 511 s on 16 vCPUs (AMD EPYC).", "r²SCAN+rVV10 potentials and edges of a bulk crystal in our DFT code, 2 runs (2 to 18 atoms): 4 to 7 s each on 16 vCPUs (AMD EPYC).", "HSE06 band edges of a bulk crystal in our DFT code, 2 runs (2 to 18 atoms): 8 s each on 16 vCPUs (AMD EPYC, Intel Xeon).", "r²SCAN+rVV10 relaxation of a slab in our DFT code, 3 runs (84 to 174 atoms): 98 to 646 s each on 16 vCPUs (Intel Xeon).", "r²SCAN+rVV10 single point of a slab in our DFT code, 3 runs (84 to 174 atoms): 46 to 428 s each on 16 vCPUs (Intel Xeon)."]}